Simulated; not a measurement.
{"formula": "Zr3Ti3Ga2Si", "space_group": "P-62m", "property": "magnetic ground state among collinear orders", "method": {"name": "r²SCAN", "program": "dft", "known_error": "On metals with no moment on V to Ni or in an f shell in our tests, it told rightly whether a magnet has a net moment or is an antiferromagnet in 4 of 7, gave moments to 7 of 18 that have no magnetic order, and made weak magnets' moments several times too large. Its competing phases and elements may have used any of our builds. Put on one zero, their energies agreed within 0.13 meV per atom in nine of ten, but about one magnetic run in fifty ended in another state."}, "notes": ["The moments are spins alone, and a site's is that within a sphere whose radius is about 0.4 of its atom's shortest bond."], "caution": "Some of these results are doubtful; see the notes after them.", "structure": {"cell": {"a": 7.161, "c": 3.7}, "sites": [["Zr", "3f", 0.3989, 0, 0], ["Ti", "3g", 0.7514, 0, 0.5], ["Ga", "2d", "1/3", "2/3", 0.5], ["Si", "1a", 0, 0, 0]], "relaxed_in": "r²SCAN", "starting_structure": "a guess, made by putting other elements into another crystal's structure, and relaxing or resizing it with learned potentials"}, "values": {"magnetic_order": "antiferromagnetic", "kind_of_order_is_decided_in_this_method": true, "net_moment_μB_per_formula_unit": 0.0, "list_of_orders": [{"order": "the ground state's order (spins opposed in 2/3 of the Ti–Ti pairs at 3.08 Å)", "energy_meV_per_magnetic_atom": -8.2}, {"order": "no moments", "energy_meV_per_magnetic_atom": 0}]}, "ground_state": {"method": "r²SCAN", "program": "dft", "energy_above_hull_meV_per_atom": 0}, "notes_on_the_results": {"notes": ["By their coarse meshes of k-points, the list's energies can be several meV off.", "Spins are opposed in all of the Ti–Ti pairs at 3.70 Å. The spins form alternating (101) layers, 3.2 Å apart. Only some starts reach its moments, and DFT often gives such a metal moments that the real one lacks, so this one's may not be real.", "This is the lowest state found from nine collinear starts. The list's distances and energies, per magnetic atom, are from rougher runs with fewer k-points, on the structure relaxed from parallel spins. With the two compared states relaxed and with the full k-points, this state lies 7.1 meV per magnetic atom below the state without moments. The atoms that count as magnetic here are 1/3 of the Ti."]}}